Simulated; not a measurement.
{"formula": "AgTeSeCl", "space_group": "P2_1/c", "property": "orbital make-up of the electronic states", "method": {"name": "r²SCAN+rVV10, with Löwdin's projections of the states", "program": "our DFT code", "known_error": "In our tests on 61 crystals, our DFT code and VASP agreed within 0.05 eV on a centre and 1 point on a share nine times in ten, but another choice of orbitals often changes a share by 10 to 60% of itself, and typically moves a centre by 0.1 eV, or by 0.3 for an early metal's d and 0.7 for a metal's p."}, "notes": ["Our DFT code projects the states on free atoms' orbitals, made orthogonal by Löwdin's method, and our own script averages over energy, so counts and shares are approximate.", "A shell's centre is the mean energy of the middle 80% of its filled states, over all its element's atoms, and its marks are the means around their 10% and 90% points. Its count includes its share of the bonds, so a formally empty shell has one too.", "The shares of the highest filled and the lowest empty state are means over any states that are degenerate with them. Those within 0.3 eV can differ, since a flatter band nearby can outweigh that state.", "The rest of the states lies in shells that aren't named, such as most elements' outer s, or in no orbital, as between the atoms. Most metals' empty p shells aren't projected on, so their neighbours' counts and shares take in part of that weight.", "These states are calculated without spin–orbit coupling, which would split Se 4p and Te 5p.", "The remaining notes are on the crystal's structure and ground state.", "r²SCAN+rVV10 puts Cu's and Ag's filled d levels too high, so such a compound's gap is typically 0.6 to 1.1 eV too narrow, and can close."], "structure": {"cell": {"a": 8.58, "b": 4.636, "c": 12.366, "beta": 118.49}, "sites": [["Ag", "4e", 0.1894, 0.1011, 0.2506], ["Te", "4e", 0.287, -0.0147, 0.6352], ["Se", "4e", 0.45, 0.7138, 0.356], ["Cl", "4e", 0.0987, 0.1715, 0.9002]], "relaxed_in": "r²SCAN+rVV10", "starting_structure": "a guess, made by putting other elements into another crystal's structure, and relaxing or resizing it with learned potentials"}, "values": {"filled_shells": {"Ag 4d": {"electrons_per_atom": 9.9, "centre_eV": -2.99, "lower_mark_eV": -4.2, "upper_mark_eV": -1.3}, "Te 5s": {"electrons_per_atom": 1.9, "centre_eV": -10.95, "lower_mark_eV": -14.4, "upper_mark_eV": -5.6}, "Te 5p": {"electrons_per_atom": 3.7, "centre_eV": -3.02, "lower_mark_eV": null, "upper_mark_eV": -0.3}, "Se 4p": {"electrons_per_atom": 4.3, "centre_eV": -3.05, "lower_mark_eV": null, "upper_mark_eV": -0.7}, "Cl 3p": {"electrons_per_atom": 5.6, "centre_eV": -2.8, "lower_mark_eV": -4.6, "upper_mark_eV": -1.1}}, "shares_within_0.3_eV_of_the_valence_band_top_percent": {"Te 5p": 45, "Se 4p": 20, "Ag 4d": 17, "Cl 3p": 14, "the rest": 4}, "shares_within_0.3_eV_of_the_conduction_band_bottom_percent": {"Te 5p": 52, "Se 4p": 25, "Cl 3p": 5, "Ag 4d": 2, "Te 5s": 1, "the rest": 15}, "shares_of_the_highest_filled_state_percent": {"Te 5p": 50, "Ag 4d": 20, "Cl 3p": 15, "Se 4p": 11, "the rest": 4}, "shares_of_the_lowest_empty_state_percent": {"Te 5p": 57, "Se 4p": 20, "Cl 3p": 4, "Ag 4d": 3, "the rest": 16}}, "ground_state": {"method": "r²SCAN+rVV10", "program": "our DFT code", "energy_above_hull_meV_per_atom": 0, "magnetic_order": "none"}, "notes_on_the_results": {"notes": ["Part of Te 5p lies far down, among the s bands, which pull its lower mark down to −7.1 eV, so that isn't given as a value.", "Part of Se 4p lies far down, among the s bands, which pull its lower mark down to −6.3 eV, so that isn't given as a value.", "Energies are from the valence-band top, and states are counted down to −12 eV, or −17 for Te 5s, Te 5p, Se 4p and Cl 3p. A shell may have gaps between its marks, so its centre is a mean and needn't be a level. Weight in a distant band can pull a mark far out, and the centre too."]}, "run_times": {"this_property": ["Our DFT code, r²SCAN+rVV10 single point with density of states (16 atoms, 54 k-points, 420-point k-mesh for the density of states): 53 s on 16 vCPUs (Intel Xeon)."]}}